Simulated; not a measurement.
{"formula": "IrSiSe", "space_group": "P2_1/c", "property": "phonon spectrum", "method": {"name": "harmonic phonons by finite displacements in r²SCAN", "program": "The DFT code for the forces and phonopy 4.13 for the interpolation, with our own scripts for the force constants and sums", "known_error": "In our tests of r²SCAN on insulators without moments, the highest optical frequency at Γ, without any longitudinal shift, was typically 1.3% from the measured one (91 crystals) and the entropy at 298 K 1.2% (62), with nine in ten within about 6 and 4%, but one soft polar mode was 30% too low."}, "notes": ["The force constants are from frozen waves at 8 distinct wavevectors, on a superlattice that is at least 12 Å across.", "The LO–TO splitting is from Born charges and ε∞ found by perturbation theory with r²SCAN.", "The sums over the modes are given whether or not the crystal survives to each temperature, and leave out anharmonicity and thermal expansion.", "An instability between the calculated wavevectors could be missed, as could a weak one to a uniform strain.", "The Debye temperature is that of a Debye spectrum with the same mean frequency, and can lie far from the usual one, which rests on the sound waves.", "The dispersion's lines are in the reciprocal axes of the conventional cell, and run from Γ up to the wave that doubles the primitive cell. A point with * is interpolated, which is least sure for the lowest branches, and can make a real mode imaginary. At ζ = 0 the longitudinal modes have their shift for that direction.", "Wavevectors q are in the reciprocal axes of the conventional cell.", "The values leave out spin–orbit coupling.", "The remaining notes are on the crystal's structure and ground state.", "The gap in r²SCAN is typically 20 to 30% too narrow, by our tests."], "structure": {"cell": {"a": 6.073, "b": 6.058, "c": 6.115, "beta": 112.23}, "sites": [["Ir", "4e", 0.2195, 0.0107, 0.2064], ["Si", "4e", 0.1518, 0.1384, 0.8237], ["Se", "4e", 0.3402, 0.6157, 0.1388]], "relaxed_in": "r²SCAN", "starting_structure": "a guess, made by putting other elements into another crystal's structure, and relaxing or resizing it with learned potentials"}, "values": {"has_imaginary_modes": false, "highest_frequency_cm-1": 510, "optical_frequencies_at_gamma_cm-1": [109, 109, 120, 132, 134, 139, 156, 178, 185, 190, 192, 195, 201, 203, 207, 207, 209, 210, 215, 224, 232, 315, 323, 326, 326, 331, 348, 352, 363, 451, 456, 459, 510], "frequencies_at_zone_boundary_cm-1": {"q = (1/2, 0, 0)": [65, 75, 89, 91, 121, 138, 138, 144, 144, 149, 153, 159, 184, 187, 192, 196, 201, 201, 207, 218, 222, 223, 226, 231, 317, 324, 328, 330, 335, 354, 354, 392, 450, 456, 467, 510], "q = (0, 1/2, 0)": [75, 75, 92, 92, 120, 120, 132, 132, 153, 153, 163, 163, 186, 186, 195, 195, 202, 202, 210, 210, 212, 212, 231, 231, 314, 314, 334, 334, 350, 350, 363, 363, 449, 449, 496, 496], "q = (0, 0, 1/2)": [75, 75, 85, 85, 129, 129, 136, 136, 150, 150, 157, 157, 182, 182, 192, 192, 209, 209, 211, 211, 226, 226, 229, 229, 315, 315, 328, 328, 341, 341, 376, 376, 456, 456, 489, 489], "q = (1/2, 0, 1/2)": [91, 91, 103, 103, 119, 119, 129, 129, 153, 153, 176, 176, 184, 184, 187, 187, 199, 199, 206, 206, 216, 216, 229, 229, 320, 320, 331, 331, 347, 347, 358, 358, 450, 450, 495, 495], "q = (1/2, 1/2, 1/2)": [97, 97, 100, 100, 138, 138, 146, 146, 150, 150, 170, 170, 172, 172, 189, 189, 197, 197, 201, 201, 218, 218, 232, 232, 323, 323, 338, 338, 345, 345, 361, 361, 456, 456, 491, 491], "q = (0, 1/2, 1/2)": [103, 103, 115, 115, 118, 118, 128, 128, 154, 154, 162, 162, 179, 179, 181, 181, 203, 203, 207, 207, 228, 228, 231, 231, 319, 319, 335, 335, 344, 344, 370, 370, 460, 460, 486, 486], "q = (1/2, 1/2, 0)": [103, 103, 115, 115, 122, 122, 128, 128, 152, 152, 160, 160, 179, 179, 182, 182, 203, 203, 209, 209, 225, 225, 229, 229, 316, 316, 338, 338, 345, 345, 380, 380, 448, 448, 492, 492]}, "dispersion_cm-1": {"(ζ, 0, 0)": {"ζ = 0": [0, 0, 0, 109, 109, 120, 132, 134, 139, 156, 178, 185, 190, 193, 195, 201, 203, 207, 207, 209, 210, 217, 224, 232, 315, 323, 326, 331, 331, 348, 352, 391, 451, 459, 466, 510], "ζ = 1/4*": [41, 43, 73, 106, 108, 130, 130, 136, 143, 153, 168, 173, 187, 191, 194, 199, 201, 205, 206, 214, 218, 218, 226, 232, 320, 320, 325, 332, 333, 350, 354, 392, 451, 458, 467, 510], "ζ = 1/2": [65, 75, 89, 91, 121, 138, 138, 144, 144, 149, 153, 159, 184, 187, 192, 196, 201, 201, 207, 218, 222, 223, 226, 231, 317, 324, 328, 330, 335, 354, 354, 392, 450, 456, 467, 510]}, "(0, ζ, 0)": {"ζ = 0": [0, 0, 0, 109, 109, 120, 132, 134, 141, 156, 178, 185, 191, 193, 195, 201, 203, 207, 207, 210, 211, 215, 224, 232, 315, 323, 326, 326, 345, 351, 352, 363, 451, 456, 471, 510], "ζ = 1/4*": [38, 49, 77, 105, 116, 117, 128, 132, 141, 156, 173, 176, 187, 193, 195, 198, 202, 203, 208, 210, 211, 214, 227, 233, 314, 318, 328, 332, 350, 351, 354, 365, 448, 453, 481, 506], "ζ = 1/2": [75, 75, 92, 92, 120, 120, 132, 132, 153, 153, 163, 163, 186, 186, 195, 195, 202, 202, 210, 210, 212, 212, 231, 231, 314, 314, 334, 334, 350, 350, 363, 363, 449, 449, 496, 496]}, "(0, 0, ζ)": {"ζ = 0": [0, 0, 0, 109, 109, 120, 132, 134, 139, 156, 178, 185, 190, 194, 195, 201, 203, 207, 208, 209, 210, 215, 224, 232, 315, 323, 326, 330, 331, 348, 352, 394, 451, 459, 462, 510], "ζ = 1/4*": [42, 44, 76, 101, 112, 126, 130, 132, 146, 154, 169, 170, 184, 188, 196, 197, 206, 206, 209, 210, 220, 221, 225, 232, 312, 322, 325, 331, 339, 340, 363, 388, 452, 459, 472, 504], "ζ = 1/2": [75, 75, 85, 85, 129, 129, 136, 136, 150, 150, 157, 157, 182, 182, 192, 192, 209, 209, 211, 211, 226, 226, 229, 229, 315, 315, 328, 328, 341, 341, 376, 376, 456, 456, 489, 489]}}, "density_of_states": {"bin_width_cm-1": 40, "percent_of_modes": [0, 3, 10, 16, 17, 21, 0, 4, 13, 5, 0, 6, 5]}, "mean_frequency_cm-1": 238, "mean_frequency_by_element_cm-1": {"Ir": 154, "Si": 366, "Se": 195}, "debye_temperature_of_the_mean_frequency_K": 457, "widest_gap_cm-1": 78, "branch_groups": [{"branches": 24, "range_cm-1": [0, 234], "kinetic_energy_percent": {"Ir": 48, "Se": 48}}, {"branches": 8, "range_cm-1": [312, 403], "kinetic_energy_percent": {"Si": 90}}, {"branches": 4, "range_cm-1": [445, 510], "kinetic_energy_percent": {"Si": 96}}], "zero_point_energy_meV_per_atom": 44.3, "vibrational_free_energy_meV_per_atom": {"50 K": 44, "100 K": 42, "200 K": 29, "298 K": 6, "600 K": -103, "1000 K": -307}, "vibrational_entropy_J_per_K_mol_atoms": {"50 K": 1.6, "100 K": 6.9, "200 K": 17.8, "298 K": 26.1, "600 K": 42.4, "1000 K": 54.9}, "isochoric_heat_capacity_J_per_K_mol_atoms": {"50 K": 4.1, "100 K": 11.7, "200 K": 19.3, "298 K": 22.0, "600 K": 24.1, "1000 K": 24.6}, "isochoric_specific_heat_at_298_K_J_per_g_K": 0.22, "mean_on_site_force_constant_N_per_m": {"Ir": 317, "Si": 236, "Se": 189}, "rms_displacement_along_one_axis_at_298_K_Å": {"Ir": 0.052, "Si": 0.063, "Se": 0.06}, "rms_displacement_along_one_axis_at_0_K_Å": {"Ir": 0.026, "Si": 0.043, "Se": 0.035}, "rms_displacement_by_axis_at_298_K_Å": {"Ir": {"a": 0.054, "b": 0.051, "c": 0.053}, "Si": {"a": 0.064, "b": 0.062, "c": 0.062}, "Se": {"a": 0.061, "b": 0.058, "c": 0.061}}}, "ground_state": {"method": "r²SCAN", "program": "dft", "energy_above_hull_meV_per_atom": 0, "magnetic_order": "none"}, "notes_on_the_results": {"notes": ["The optical frequencies at Γ are without the shift of the longitudinal modes, which takes none above the highest.", "The zone's boundary is listed only where a wave doubles the cell. The softest mode there has 69% of its kinetic energy on Ir, 21% on Se and 10% on Si, and moves the atoms mostly along c."]}, "run_times": {"this_property": ["r²SCAN single point (12 atoms, 128 k-points): 16 s on 4 vCPUs (AMD EPYC).", "r²SCAN single point, 81 runs: from 8 s (12 atoms, 128 k-points) to 39 s (24 atoms, 64 k-points) on 16 vCPUs, summing to 30 min.", "r²SCAN DFPT permittivity and Born charges with their ground state (12 atoms, 5×5×5 k-mesh, further k-points of its own for the field's response): 63 s on 16 vCPUs (AMD EPYC).", "phonopy, phonon spectrum and thermal properties from given force constants (12 atoms): 4 s on 4 vCPUs (AMD EPYC).", "phonopy, phonon density of states from given force constants (12 atoms): 3 s on 4 vCPUs (AMD EPYC).", "phonopy, phonon dispersion from given force constants (12 atoms): 2 s on 4 vCPUs (AMD EPYC).", "Together these used 8.2 vCPU-hours."]}}